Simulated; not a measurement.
{"formula": "Ra2TcF8", "space_group": "C2/m", "property": "magnetic ground state among collinear orders", "method": {"name": "r²SCAN", "program": "dft", "known_error": "On insulators without a U in our tests, it told rightly whether a magnet has a net moment or is an antiferromagnet in 124 of 135, missed measured ordered moments by 0.4 μB on average, and gave an order to 9 of 22 that really have none."}, "notes": ["The moments are spins alone, and a site's is that within a sphere whose radius is about 0.4 of its atom's shortest bond. That holds only a third to three quarters of a 4d or 5d ion's spin.", "A label such as F1 counts that element's sites, in the structure's order.", "The values with spin–orbit coupling rest on a further run, with no atom moved and the spins started along c. All the others leave it out.", "Nearly all the compounds of Ra from which the hull is built are copies of like elements' compounds, so a missing competing phase is likelier than usual."], "caution": "Some of these results are doubtful; see the notes after them.", "values": {"magnetic_order": "ferromagnetic", "kind_of_order_is_decided_in_this_method": false, "net_moment_μB_per_formula_unit": 3.0, "magnetisation_T": 0.16, "site_moments_μB": {"Tc": 1.71, "F1": 0.08, "F3": 0.06}, "with_spin_orbit": {"sizes_of_spin_moments_μB": {"Tc": 1.7}, "net_spin_moment_μB_per_formula_unit": 2.99}, "without_it_on_the_same_k_points": {"sizes_of_spin_moments_μB": {"Tc": 1.71}, "net_spin_moment_μB_per_formula_unit": 3.0}, "list_of_orders": [{"order": "spins opposed in all of the Tc–Tc pairs at 5.06 Å and half at 6.84 Å", "energy_meV_per_magnetic_atom": -0.1}, {"order": "spins opposed in all of the Tc–Tc pairs at 5.06 Å and all at 6.84 Å", "energy_meV_per_magnetic_atom": -0.1}, {"order": "spins opposed in all of the Tc–Tc pairs at 5.06 Å and none at 6.84 Å", "energy_meV_per_magnetic_atom": -0.1}, {"order": "spins opposed in none of the Tc–Tc pairs at 5.06 Å and all at 6.84 Å", "energy_meV_per_magnetic_atom": 0.0}, {"order": "parallel spins", "energy_meV_per_magnetic_atom": 0}]}, "structure": {"cell": {"a": 10.961, "b": 8.169, "c": 5.063, "beta": 109.25}, "sites": [["Ra", "4i", 0.3337, 0, 0.6411], ["Tc", "2a", 0, 0, 0], ["F", "4i", 0.1088, 0, 0.7701], ["F", "4i", 0.4114, 0, 0.1946], ["F", "8j", 0.1142, 0.166, 0.2352]], "relaxed_in": "r²SCAN", "starting_structure": "a guess, made by putting other elements into another crystal's structure, with its cell estimated from like compounds, by learned potentials and a fit to DFT's volumes"}, "ground_state": {"method": "r²SCAN", "program": "dft", "energy_above_hull_meV_per_atom": 0}, "notes_on_the_results": {"notes": ["By their coarse meshes of k-points, the list's energies can be several meV off.", "The lowest orders that were compared lie within 1 meV per magnetic atom of each other, so in this method the crystal would order only below about 10 K, if at all, unless other pairs of spins couple more strongly.", "The magnetic order is undecided, since the lowest states are too close to rank with confidence. One of them has opposed spins and no net moment, and the values are for another.", "No state is clearly lower than this one, of those found from seven collinear starts. The list's distances and energies, per Tc, are from rougher runs with fewer k-points, on the structure relaxed from parallel spins. With the full k-points, and relaxed only where that promised a gain, the best other state lies 0.1 meV per Tc lower. That is so slight that parallel spins are shown by convention. In the rougher runs, an opposed order at −0.1 meV per Tc has a gap in r²SCAN that is 0.05 eV wider than parallel spins'. The list leaves out further states, from 0.0 up.", "Without a U, the gap in r²SCAN of a compound with moments on an open d shell can be several times too narrow."]}}